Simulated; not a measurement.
{"formula": "CsHgHfTe3", "space_group": "P-1", "property": "orbital make-up of the electronic states", "method": {"name": "r²SCAN+rVV10, with Löwdin's projections of the states", "program": "our DFT code", "known_error": "In our tests on 61 crystals, our DFT code and VASP agreed within 0.05 eV on a centre and 1 point on a share nine times in ten, but another choice of orbitals often changes a share by 10 to 60% of itself, and typically moves a centre by 0.1 eV, or by 0.3 for an early metal's d and 0.7 for a metal's p."}, "notes": ["Our DFT code projects the states on free atoms' orbitals, made orthogonal by Löwdin's method, and our own script averages over energy, so counts and shares are approximate.", "A shell's centre is the mean energy of the middle 80% of its filled states, over all its element's atoms, and its marks are the means around their 10% and 90% points. Its count includes its share of the bonds, so a formally empty shell has one too.", "Energies are from the valence-band top, and states are counted down to −17 eV. A shell may have gaps between its marks, so its centre is a mean and needn't be a level. Weight in a distant band can pull a mark far out, and the centre too.", "The shares of the highest filled and the lowest empty state are means over any states that are degenerate with them. Those within 0.3 eV can differ, since a flatter band nearby can outweigh that state.", "The rest of the states lies in shells that aren't named, such as most elements' outer s, or in no orbital, as between the atoms. Most metals' empty p shells aren't projected on, so their neighbours' counts and shares take in part of that weight.", "The empty d shell of Cs isn't projected on, so the other atoms' shares take in part of that weight.", "The remaining notes are on the crystal's structure and ground state.", "The crystal's structure is within 0.1 Å of space group C2/m.", "The ground state's two gaps alone don't show whether spin–orbit coupling has inverted the bands.", "Without spin–orbit coupling, a narrow gap in r²SCAN+rVV10 of a compound of Sb, Te, Hg or Tl can be too wide as well as too narrow.", "With spin–orbit coupling a gap in r²SCAN+rVV10 is usually too narrow, unless the bands are inverted, so it needn't be nearer the real one than the gap without."], "structure": {"cell": {"a": 4.19, "b": 9.248, "c": 11.862, "alpha": 104.68, "beta": 100.1, "gamma": 90.02}, "sites": [["Cs", "2i", 0.1077, 0.2951, 0.2136], ["Hg", "2i", 0.4575, 0.3688, 0.917], ["Hf", "2i", 0.1751, 0.8525, 0.3489], ["Te", "2i", 0.057, 0.856, 0.1105], ["Te", "2i", 0.3043, 0.9177, 0.6098], ["Te", "2i", 0.3265, 0.365, 0.654]], "relaxed_in": "r²SCAN+rVV10", "starting_structure": "a guess, made by putting other elements into another crystal's structure, and relaxing or resizing it with learned potentials"}, "values": {"filled_shells": {"Cs 5p": {"electrons_per_atom": 6.0, "centre_eV": -9.12, "lower_mark_eV": -9.5, "upper_mark_eV": -9.0}, "Hg 5d": {"electrons_per_atom": 10.0, "centre_eV": -6.84, "lower_mark_eV": -7.6, "upper_mark_eV": -6.2}, "Hf 5d": {"electrons_per_atom": 2.7, "centre_eV": null, "lower_mark_eV": null, "upper_mark_eV": -1.2}, "Te 5s": {"electrons_per_atom": 1.8, "centre_eV": -10.99, "lower_mark_eV": -11.6, "upper_mark_eV": -8.2}, "Te 5p": {"electrons_per_atom": 4.7, "centre_eV": -2.34, "lower_mark_eV": -4.4, "upper_mark_eV": -0.9}}, "shares_within_0.3_eV_of_the_valence_band_top_percent": {"Te 5p": 82, "Hf 5d": 7, "Hg 5d": 1, "the rest": 9}, "shares_within_0.3_eV_of_the_conduction_band_bottom_percent": {"Hf 5d": 77, "Te 5p": 10, "Te 5s": 1, "the rest": 12}, "shares_of_the_highest_filled_state_percent": {"Te 5p": 89, "Hf 5d": 7, "Hg 5d": 2, "the rest": 2}, "shares_of_the_lowest_empty_state_percent": {"Hf 5d": 78, "Te 5p": 6, "Te 5s": 1, "the rest": 15}}, "ground_state": {"method": "r²SCAN+rVV10", "program": "our DFT code", "energy_above_hull_meV_per_atom": 9, "magnetic_order": "none"}, "notes_on_the_results": {"notes": ["Part of Hf 5d lies far down, among the s bands, which pull its lower mark down to −8.7 eV, and can pull its centre too, which comes out at −3.00 eV, so neither is given as a value.", "The highest energy at which Cs 5p holds most of the states is −8.85 eV, and the next band begins 0.95 eV above that.", "These states are calculated without spin–orbit coupling, which would split Cs 5p, Hf 5d, Hg 5d and Te 5p, and could mix or swap the make-up of the band edges."]}, "run_times": {"this_property": ["Our DFT code, r²SCAN+rVV10 single point with density of states (12 atoms, 84 k-points, 490-point k-mesh for the density of states): 1.9 min on 16 vCPUs (Intel Xeon)."]}}